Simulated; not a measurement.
{"formula": "KAuP2", "space_group": "C2/c", "property": "effective masses", "method": {"name": "r²SCAN without spin–orbit coupling or phonons, as the bare bands' conductivity masses, averaged over each edge's carriers at 300 K", "program": "The DFT code and BoltzTraP2 26.3.1"}, "notes": ["A carrier's mass is the harmonic mean over directions.", "The distance to the next band is the least at one k-point, among the states within 0.1 eV of the edge.", "Spin–orbit coupling on its heavy atoms can change the masses markedly.", "Coordinates of k are in the reciprocal axes of the conventional cell."], "caution": "Some of these results are doubtful; see the notes after them.", "values": {"electron_mass_mₑ": 0.3, "electron_masses_by_direction_mₑ": {"at 19° from the normal to the bc plane": 0.21, "along b": 0.37, "at 19° from c": 0.39}, "electron_density_of_states_mass_mₑ": 0.48, "effective_density_of_conduction_states_at_300_K_per_cm3": 8.3e+18, "conduction_bottom_at": "near k = (0.04, 1, 0.15)", "distance_to_the_next_conduction_band_eV": 1.15, "hole_mass_mₑ": 0.29, "hole_masses_by_direction_mₑ": {"at 5° from the normal to the bc plane": 0.1, "at 5° from c": 1.5, "along b": 24}, "hole_density_of_states_mass_mₑ": 1.8, "effective_density_of_valence_states_at_300_K_per_cm3": 6.1e+19, "valence_top_at": "near k = (0.48, 0.02, 0.01)", "distance_to_the_next_valence_band_eV": 0.74}, "structure": {"cell": {"a": 6.522, "b": 12.421, "c": 5.799, "beta": 124.48}, "sites": [["K", "4e", 0, 0.185, 0.25], ["Au", "4e", 0, 0.9277, 0.25], ["P", "8f", 0.0592, 0.4195, 0.9694]], "relaxed_in": "r²SCAN", "starting_structure": "a guess, made by putting other elements into another crystal's structure, and relaxing or resizing it with learned potentials"}, "ground_state": {"method": "r²SCAN", "program": "dft", "energy_above_hull_meV_per_atom": 12, "magnetic_order": "none"}, "notes_on_the_results": {"notes": ["The valence band comes within 0.02 eV of its top at the zone-boundary point k = (0.5, 0.5, 0) too.", "The gap of these bands, 0.48 eV, is well under HSE06's with spin–orbit coupling, 0.90, so a light band's mass is probably too light.", "The remaining notes are on the crystal's structure and ground state.", "In r²SCAN, a gap as narrow as this crystal's is often half the real one, or less."], "on_the_method": {"known_error": "These bands' gap is far from HSE06's, which our tests don't cover, and a light band's mass can then be off by a factor of two or more."}}, "run_times": {"this_property": ["r²SCAN single point with band energies, 2 runs (8 atoms, 120 k-points): 20 s (bands at 2 k-points) and 23 s (bands at 89 k-points) on 4 vCPUs (Intel Xeon).", "r²SCAN single point with band energies, 4 runs (8 atoms, 120 k-points): from 5 s (bands at 262 k-points) to 10 s (bands at 320 k-points) on 16 vCPUs, summing to 33 s.", "BoltzTraP2, band interpolation and Boltzmann transport (8 atoms, 2 bands, 587 irreducible k-points): 5 s on 4 vCPUs (AMD EPYC).", "Together these used 12 vCPU-minutes."]}}